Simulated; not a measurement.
{"formula": "TiTa4Se8", "space_group": "P6_3/mmc", "property": "Bader charges", "method": {"name": "r²SCAN, with Bader's analysis of the density", "program": "our DFT code", "known_error": "In our tests on over 100 crystals, our DFT code's and VASP's mean charges of an element differed by 0.01 e in the median, and by about 0.3 e at most, in perchlorates, where our DFT code's match a calculation with all the electrons."}, "notes": ["Sites are numbered by element in the order of the structure's list, and are given only where an element's atoms differ by 0.05 e or more.", "A Bader charge is not an oxidation state: in a salt it's usually smaller, and in an alloy it also counts how the atoms share the space.", "Our own script averages the atoms' charges, and gives any maximum of the density on a bond between two like atoms of a non-metal or metalloid to those atoms.", "Electrons between the atoms, as in an electride, count as an atom's unless the density has a maximum there.", "The values leave out spin–orbit coupling.", "The remaining notes are on the crystal's structure and ground state.", "Without a U, r²SCAN can turn an insulating sulfide or selenide with moments into a metal, as r²SCAN did GaV₄S₈ in our tests, though most such metals had no gap in HSE06 either.", "r²SCAN can give a metal moments that are too large, or that the real one lacks, and can choose the wrong order."], "caution": "The crystal's structure or ground state is in some doubt; see the notes after the results.", "structure": {"cell": {"a": 6.927, "c": 13.1}, "sites": [["Ti", "2a", 0, 0, 0], ["Ta", "2b", 0, 0, 0.25], ["Ta", "6h", 0.4927, 0.9854, 0.25], ["Se", "4f", "1/3", "2/3", 0.1194], ["Se", "12k", 0.1683, 0.3366, 0.6238]], "relaxed_in": "r²SCAN", "starting_structure": "a guess, made by putting other elements into another crystal's structure, and relaxing or resizing it with learned potentials"}, "values": {"mean_charges_e": {"Ti": 1.55, "Ta": 1.48, "Se": -0.93}, "charges_of_unlike_sites_e": {"Se1": -0.83, "Se2": -0.97}, "mean_basin_volumes_Å3": {"Ti": 10.7, "Ta": 14.5, "Se": 25.4}}, "ground_state": {"method": "r²SCAN", "program": "our DFT code", "energy_above_hull_meV_per_atom": 0, "magnetic_order": "ferromagnetic", "kind_of_order_is_decided_in_this_method": false}, "notes_on_the_results": {"notes": ["The remaining notes are on the crystal's structure and ground state.", "The magnetic order is undecided, since the lowest states are too close to rank with confidence.", "A distortion to a lower symmetry shifts atoms by up to 0.02 Å, which is averaged out in the structure that is given."]}, "run_times": {"this_property": ["Our DFT code, r²SCAN single point with Bader charges (26 atoms, 180 k-points, spin-polarised): 3.1 min on 16 vCPUs (Intel Xeon)."]}}